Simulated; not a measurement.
{"material": "I-42d SiO₂(110) on P-3m1 CaCd₂As₂(0001)", "family": "junctions of semiconductors and insulators", "design": {"substrate": "CaCd2As2", "film": "SiO2 I-42d", "fit": 1}, "method": "One abrupt interface between two stoichiometric slabs in vacuum, at 0 K, with the film strained to the substrate. Indices are on the axes of each space group's standard setting. Each crystal was relaxed beforehand in r²SCAN+rVV10 in VASP. The learned potential PET-MAD ranked its faces and endings, and with D3 chose the arrangement, and but for magnetic metals and some other magnets set the film's thinning and inner displacements and each slab's far face, which DFT holds as they are. r²SCAN+rVV10 in our DFT code (PAW, 480 eV, dipole correction) relaxed up to 6 Å on each side of the interface, and the same atoms of each slab alone, for up to three pairs of endings. The values are those of the pair with the highest work of separation less the cost of its two cuts, which is the potential's less what the bare slabs gain in DFT. That pair's bare film is then compared, by its shape, with a table, made once beforehand, of the substrates that this library's calculations relaxed for the same cut of its face. Here the most like of them lies clearly above the lowest in a cell that tiles this one, of those with no more paired anions. So the film is also started from that lowest slab, strained to fit, and relaxed and run in the same way as the search's. It ends 0.87 J/m² lower, so the work of separation, the film's bare levels and the dipole are that film's. The field that carries the film's band edges to the interface in the joined cell is still fitted with the search's own film. Band edges are those of the unstrained bulk crystals in HSE06, plus any spin–orbit shift, lined up by the atoms' potentials in each slab's middle, and followed to the interface along any field there. The spin–orbit shifts of CaCd₂As₂ are from r²SCAN in VASP.", "check_against_measurements": {"summary": "The valence offsets were compared with published measurements on 103 pairs, whatever face was measured, and the conduction offsets on 40, many of them derived from measured gaps. They were 0.91 and 0.93 eV off (root mean square). Half of the valence offsets were within 0.38 eV, but 19 missed by over 1 eV, and the worst by 3.9 eV. Sorted afterwards, those with a face that is said to be made neutral by a partly filled plane, or with a warning of a field, did no better than predicting no change, and those with a gap of over 6 eV were about 1.2 eV off. The work and the dipole are unchecked. About a fifth of the library was added after this comparison: most of its magnets, ordered alloys and semimetals, every crystal of over 24 atoms, and those with Pr, Nd or a noble gas.", "properties": {"valence offset": {"bar": "missed, with a mean error in a change of 0.92 eV, against a bar of 0.35 and 1.76 for predicting no change", "least_change_taken_as_resolved": "0.95 eV"}, "conduction offset": {"bar": "missed, with a mean error in a change of 0.70 eV, against a bar of 0.35 and 1.42 for predicting no change", "least_change_taken_as_resolved": "0.95 eV"}}}, "known_limit": "Our DFT code often warns that a k-mesh, which is shifted off Γ, lacks the crystal's symmetry. For 107 bulk crystals with that warning, the HSE06 gaps were within 0.1 eV of VASP's. Its effect on the slabs is untested.", "warnings": ["Nothing tests how far the two crystals would react in time, or whether this interface could be grown. Other faces, endings or oxygen contents can give very different values."], "caution": "Some of these results are doubtful; see the notes after them.", "substrate": {"formula": "CaCd2As2", "space_group": "P-3m1", "lattice_lengths_A": [4.398, 4.398, 7.155], "face": "(0001)", "cells_in_the_ending": 1, "outer_planes_before_relaxing": "Cd, As at 0.9 Å, Ca at 2.6 Å", "on_the_relaxed_bare_face": "each element's outermost atom lies at a depth of 0.0 Å for Cd, 0.6 Å for As and 2.4 Å for Ca", "hse06_gap_eV": 0.91, "r2scan_rvv10_gap_without_spin_orbit_coupling_eV": 0.77, "spin_orbit_coupling_included": true, "bare_ionisation_energy_eV": 4.23, "bare_electron_affinity_eV": 3.32}, "film": {"formula": "SiO2", "space_group": "I-42d", "lattice_lengths_A": [4.886, 4.886, 7.298], "face": "(110)", "cells_in_the_ending": 1, "outer_planes_before_relaxing": "O, Si at 0.5 Å, O at 1.0 Å, O at 1.7 Å", "on_the_relaxed_bare_face": "each element's outermost atom lies at a depth of 0.0 Å for O and 1.2 Å for Si", "note": "The lattice lengths are the unstrained crystal's, and the bare levels the strained film's.", "hse06_gap_eV": 7.83, "r2scan_rvv10_gap_without_spin_orbit_coupling_eV": 6.53, "spin_orbit_coupling_included": false, "bare_ionisation_energy_eV": 9.65, "bare_electron_affinity_eV": 1.82}, "fit": "4 cells of SiO₂(110) on 6 of CaCd₂As₂(0001), with [001] along [1-100], in 100.5 Å² and 252 atoms; the film is strained by +4.4% and −4.5% in the plane and −0.5% along its normal", "values": {"valence_offset_eV": null, "conduction_offset_eV": null, "work_of_separation_J_per_m2": null, "shortest_distance_across_A": null, "interface_dipole_eV": null, "alignment": null}, "standard_errors": {}, "definitions": {"valence_offset_eV": "The film's valence edge less the substrate's.", "conduction_offset_eV": "The film's conduction edge less the substrate's.", "work_of_separation_J_per_m2": "The energy to part the interface into two relaxed slabs, with the film still strained.", "shortest_distance_across_A": "The shortest distance between an atom of the substrate and one of the film.", "interface_dipole_eV": "How far joining raises the film's levels against the substrate's, from where a common vacuum level puts them."}, "search": ["CaCd₂As₂ ends, before relaxing and in one cell of its face, in Cd, As at 0.9 Å, Ca at 2.6 Å", "SiO₂ ends, before relaxing and in one cell of its face, in O, Si at 0.5 Å, O at 1.0 Å, O at 1.7 Å"], "other_endings": [], "bonding": null, "structure": {"cell_A": [[0.0, 7.617, 0.0], [-13.193, 0.0, 0.0], [0.0, 0.0, 60.48]], "symbols": "Cd As Ca As Cd Cd As Ca As Cd Cd As Ca As Cd Cd As Ca As Cd Cd As Ca As Cd Cd As Ca As Cd Cd As Ca As Cd Cd As Ca As Cd Cd As Ca As Cd Cd As Ca As Cd Cd As Ca As Cd Cd As Ca As Cd Cd As Ca As Cd Cd As Ca As Cd Cd As Ca As Cd Cd As Ca As Cd Cd As Ca As Cd Cd As Ca As Cd Cd As Ca As Cd Cd As Ca As Cd Cd As Ca As Cd Cd As Ca As Cd Cd As Ca As Cd Cd As Ca As Cd O Si O O Si O O Si O O Si O O Si O O Si O O Si O O Si O O Si O O Si O O Si O O Si O O Si O O Si O O Si O O Si O O Si O O Si O O Si O O Si O O Si O O Si O O Si O O Si O O Si O O Si O O Si O O Si O O Si O O Si O O Si O O Si O O Si O O Si O O Si O O Si O O Si O O Si O O Si O O Si O O Si O O Si O O Si O O Si O", "substrate_atoms": 120, "positions_from_the_learned_potential_A": [[-6.6, 1.27, 7.34], [-8.8, 2.54, 7.91], [-8.79, 0.0, 9.72], [-6.6, 1.27, 11.4], [-8.8, 2.54, 12.31], [-6.6, 1.27, 14.22], [-8.8, 2.54, 15.15], [-8.8, 7.62, 16.84], [-6.6, 1.27, 18.53], [-8.8, 2.54, 19.46], [-6.6, 1.27, 21.37], [-8.8, 2.54, 22.31], [-8.8, 7.62, 24.0], [-6.6, 1.27, 25.68], [-8.8, 2.54, 26.62], [-6.6, 1.27, 28.53], [-8.79, 2.52, 29.52], [-8.78, 7.53, 31.23], [-6.49, 1.2, 33.01], [-8.81, 2.45, 33.51], [-8.8, 5.08, 7.34], [-11.0, 6.35, 7.91], [-10.99, 3.81, 9.72], [-8.8, 5.08, 11.4], [-10.99, 6.35, 12.31], [-8.8, 5.08, 14.22], [-10.99, 6.35, 15.15], [-10.99, 3.81, 16.84], [-8.8, 5.08, 18.53], [-10.99, 6.35, 19.46], [-8.8, 5.08, 21.37], [-10.99, 6.35, 22.31], [-10.99, 3.81, 24.0], [-8.8, 5.08, 25.68], [-10.99, 6.35, 26.62], [-8.8, 5.08, 28.53], [-10.97, 6.36, 29.43], [-11.01, 3.83, 31.14], [-8.75, 5.13, 32.99], [-11.54, 6.13, 33.7], [-2.2, 1.27, 7.34], [-4.4, 2.54, 7.91], [-4.4, 0.0, 9.72], [-2.2, 1.27, 11.4], [-4.4, 2.54, 12.31], [-2.2, 1.27, 14.22], [-4.4, 2.54, 15.15], [-4.4, 7.62, 16.84], [-2.2, 1.27, 18.53], [-4.4, 2.54, 19.46], [-2.2, 1.27, 21.37], [-4.4, 2.54, 22.31], [-4.4, 7.62, 24.0], [-2.2, 1.27, 25.68], [-4.4, 2.54, 26.62], [-2.2, 1.27, 28.53], [-4.44, 2.52, 29.43], [-4.31, 7.59, 31.23], [-2.18, 1.41, 32.59], [-4.28, 2.43, 33.78], [-4.4, 5.08, 7.34], [-6.6, 6.35, 7.91], [-6.59, 3.81, 9.72], [-4.4, 5.08, 11.4], [-6.6, 6.35, 12.31], [-4.4, 5.08, 14.22], [-6.6, 6.35, 15.15], [-6.6, 3.81, 16.84], [-4.4, 5.08, 18.53], [-6.6, 6.35, 19.46], [-4.4, 5.08, 21.37], [-6.6, 6.35, 22.31], [-6.6, 3.81, 24.0], [-4.4, 5.08, 25.68], [-6.6, 6.35, 26.62], [-4.4, 5.08, 28.53], [-6.59, 6.33, 29.51], [-6.57, 3.75, 31.17], [-3.86, 5.15, 33.1], [-6.3, 5.66, 33.84], [-11.0, 1.27, 7.34], [-0.0, 2.54, 7.91], [-13.19, 0.0, 9.72], [-10.99, 1.27, 11.4], [0.0, 2.54, 12.31], [-10.99, 1.27, 14.22], [0.0, 2.54, 15.15], [0.0, 0.0, 16.84], [-10.99, 1.27, 18.53], [0.0, 2.54, 19.46], [-10.99, 1.27, 21.37], [0.0, 2.54, 22.31], [0.0, 0.0, 24.0], [-10.99, 1.27, 25.68], [0.0, 2.54, 26.62], [-10.99, 1.27, 28.53], [-13.17, 2.56, 29.38], [-0.01, 0.11, 31.01], [-11.16, 1.26, 33.12], [-0.25, 2.96, 33.5], [-0.0, 5.08, 7.34], [-2.2, 6.35, 7.91], [-2.2, 3.81, 9.72], [-0.0, 5.08, 11.4], [-2.2, 6.35, 12.31], [0.0, 5.08, 14.22], [-2.2, 6.35, 15.15], [-2.2, 3.81, 16.84], [0.0, 5.08, 18.53], [-2.2, 6.35, 19.46], [0.0, 5.08, 21.37], [-2.2, 6.35, 22.31], [-2.2, 3.81, 24.0], [0.0, 5.08, 25.68], [-2.2, 6.35, 26.62], [0.0, 5.08, 28.53], [-2.22, 6.36, 29.37], [-2.27, 3.79, 30.94], [-0.17, 5.17, 32.23], [-1.72, 6.8, 33.81], [-0.95, 0.37, 53.14], [-2.07, 0.8, 52.23], [-3.42, 0.01, 51.9], [-2.05, 2.1, 51.26], [-0.76, 2.93, 50.71], [-2.95, 5.69, 50.19], [-4.51, 0.07, 49.49], [-12.35, 0.96, 48.97], [-0.35, 7.59, 48.5], [-2.01, 5.7, 47.73], [-0.8, 6.66, 47.25], [-2.89, 1.9, 46.77], [-1.25, 7.61, 46.02], [-2.45, 0.95, 45.53], [-3.66, 7.61, 45.05], [-2.01, 1.89, 44.3], [-0.8, 2.85, 43.82], [-2.89, 5.71, 43.33], [-4.55, 7.61, 42.58], [-12.35, 0.95, 42.1], [-0.36, 7.61, 41.61], [-2.01, 5.7, 40.86], [-0.8, 6.66, 40.38], [-2.85, 1.98, 39.82], [-1.24, 7.61, 39.15], [-2.38, 1.01, 38.62], [-3.61, 0.12, 38.1], [-1.81, 1.85, 37.35], [-0.87, 2.98, 36.72], [-2.99, 5.94, 36.19], [-4.74, 0.18, 35.71], [-12.19, 0.88, 35.28], [-13.18, 7.27, 35.06], [-4.24, 4.18, 53.14], [-5.37, 4.61, 52.23], [-6.72, 3.82, 51.9], [-5.35, 5.91, 51.26], [-4.06, 6.74, 50.71], [-6.25, 1.88, 50.19], [-7.81, 3.88, 49.49], [-2.46, 4.77, 48.97], [-3.65, 3.78, 48.5], [-5.31, 1.89, 47.73], [-4.1, 2.85, 47.25], [-6.19, 5.71, 46.77], [-4.55, 3.8, 46.02], [-5.75, 4.76, 45.53], [-6.96, 3.8, 45.05], [-5.31, 5.7, 44.3], [-4.1, 6.66, 43.82], [-6.19, 1.9, 43.33], [-7.85, 3.8, 42.58], [-2.45, 4.76, 42.1], [-3.66, 3.8, 41.61], [-5.31, 1.89, 40.86], [-4.1, 2.85, 40.38], [-6.25, 5.65, 39.85], [-4.62, 3.76, 39.13], [-5.77, 4.76, 38.6], [-6.98, 3.88, 37.95], [-5.24, 5.78, 37.46], [-4.17, 6.83, 36.9], [-6.62, 1.85, 36.23], [-8.43, 3.63, 35.71], [-3.15, 4.51, 35.4], [-4.27, 3.46, 35.73], [-7.54, 0.37, 53.14], [-8.67, 0.8, 52.23], [-10.02, 0.01, 51.9], [-8.64, 2.1, 51.26], [-7.36, 2.93, 50.71], [-9.55, 5.69, 50.19], [-11.11, 0.07, 49.49], [-5.76, 0.96, 48.97], [-6.94, 7.59, 48.5], [-8.61, 5.7, 47.73], [-7.4, 6.66, 47.25], [-9.49, 1.9, 46.77], [-7.85, 7.61, 46.02], [-9.05, 0.95, 45.53], [-10.26, 7.61, 45.05], [-8.61, 1.89, 44.3], [-7.4, 2.85, 43.82], [-9.49, 5.71, 43.33], [-11.14, 7.61, 42.58], [-5.75, 0.95, 42.1], [-6.96, 7.61, 41.61], [-8.61, 5.7, 40.86], [-7.4, 6.66, 40.38], [-9.42, 1.93, 40.08], [-7.72, 0.07, 39.17], [-9.02, 0.96, 38.86], [-10.19, 7.51, 38.59], [-8.79, 1.93, 37.6], [-7.66, 2.85, 36.93], [-9.39, 5.96, 36.52], [-10.99, 0.42, 36.24], [-6.3, 0.55, 35.33], [-7.16, 6.87, 35.39], [-10.84, 4.18, 53.14], [-11.97, 4.61, 52.23], [-0.13, 3.82, 51.9], [-11.94, 5.91, 51.26], [-10.66, 6.74, 50.71], [-12.85, 1.88, 50.19], [-1.21, 3.88, 49.49], [-9.05, 4.77, 48.97], [-10.24, 3.78, 48.5], [-11.9, 1.89, 47.73], [-10.7, 2.85, 47.25], [-12.79, 5.71, 46.77], [-11.14, 3.8, 46.02], [-12.35, 4.76, 45.53], [-0.36, 3.8, 45.05], [-11.9, 5.7, 44.3], [-10.7, 6.66, 43.82], [-12.79, 1.9, 43.33], [-1.25, 3.8, 42.58], [-9.05, 4.76, 42.1], [-10.26, 3.8, 41.61], [-11.9, 1.89, 40.86], [-10.7, 2.85, 40.38], [-12.84, 5.64, 39.88], [-11.18, 3.74, 39.11], [-12.33, 4.77, 38.62], [-0.31, 3.9, 37.9], [-11.81, 5.8, 37.5], [-10.6, 6.8, 37.21], [-12.89, 2.26, 35.81], [-1.63, 3.86, 35.56], [-9.44, 4.87, 35.32], [-10.95, 4.49, 35.0]], "relaxed_positions_A": [[-6.6, 1.27, 7.34], [-8.8, 2.54, 7.91], [-8.79, 0.0, 9.72], [-6.6, 1.27, 11.4], [-8.8, 2.54, 12.31], [-6.6, 1.27, 14.22], [-8.8, 2.54, 15.15], [-8.8, 7.62, 16.84], [-6.6, 1.27, 18.53], [-8.8, 2.54, 19.46], [-6.6, 1.27, 21.37], [-8.8, 2.54, 22.31], [-8.8, 7.62, 24.0], [-6.6, 1.27, 25.68], [-8.8, 2.54, 26.62], [-6.6, 1.27, 28.53], [-8.79, 2.52, 29.54], [-8.78, 7.54, 31.25], [-6.5, 1.23, 33.03], [-8.83, 2.45, 33.54], [-8.8, 5.08, 7.34], [-11.0, 6.35, 7.91], [-10.99, 3.81, 9.72], [-8.8, 5.08, 11.4], [-10.99, 6.35, 12.31], [-8.8, 5.08, 14.22], [-10.99, 6.35, 15.15], [-10.99, 3.81, 16.84], [-8.8, 5.08, 18.53], [-10.99, 6.35, 19.46], [-8.8, 5.08, 21.37], [-10.99, 6.35, 22.31], [-10.99, 3.81, 24.0], [-8.8, 5.08, 25.68], [-10.99, 6.35, 26.62], [-8.8, 5.08, 28.53], [-10.97, 6.36, 29.44], [-11.02, 3.84, 31.15], [-8.76, 5.13, 33.01], [-11.56, 6.1, 33.76], [-2.2, 1.27, 7.34], [-4.4, 2.54, 7.91], [-4.4, 0.0, 9.72], [-2.2, 1.27, 11.4], [-4.4, 2.54, 12.31], [-2.2, 1.27, 14.22], [-4.4, 2.54, 15.15], [-4.4, 7.62, 16.84], [-2.2, 1.27, 18.53], [-4.4, 2.54, 19.46], [-2.2, 1.27, 21.37], [-4.4, 2.54, 22.31], [-4.4, 7.62, 24.0], [-2.2, 1.27, 25.68], [-4.4, 2.54, 26.62], [-2.2, 1.27, 28.53], [-4.43, 2.52, 29.44], [-4.3, 7.6, 31.25], [-2.17, 1.39, 32.66], [-4.27, 2.41, 33.84], [-4.4, 5.08, 7.34], [-6.6, 6.35, 7.91], [-6.59, 3.81, 9.72], [-4.4, 5.08, 11.4], [-6.6, 6.35, 12.31], [-4.4, 5.08, 14.22], [-6.6, 6.35, 15.15], [-6.6, 3.81, 16.84], [-4.4, 5.08, 18.53], [-6.6, 6.35, 19.46], [-4.4, 5.08, 21.37], [-6.6, 6.35, 22.31], [-6.6, 3.81, 24.0], [-4.4, 5.08, 25.68], [-6.6, 6.35, 26.62], [-4.4, 5.08, 28.53], [-6.59, 6.33, 29.52], [-6.55, 3.75, 31.2], [-3.89, 5.14, 33.14], [-6.33, 5.65, 33.89], [-11.0, 1.27, 7.34], [-0.0, 2.54, 7.91], [-13.19, 0.0, 9.72], [-10.99, 1.27, 11.4], [0.0, 2.54, 12.31], [-10.99, 1.27, 14.22], [0.0, 2.54, 15.15], [0.0, 0.0, 16.84], [-10.99, 1.27, 18.53], [0.0, 2.54, 19.46], [-10.99, 1.27, 21.37], [0.0, 2.54, 22.31], [0.0, 0.0, 24.0], [-10.99, 1.27, 25.68], [0.0, 2.54, 26.62], [-10.99, 1.27, 28.53], [-13.18, 2.55, 29.39], [-0.02, 0.1, 31.03], [-11.16, 1.26, 33.13], [-0.22, 2.94, 33.51], [-0.0, 5.08, 7.34], [-2.2, 6.35, 7.91], [-2.2, 3.81, 9.72], [-0.0, 5.08, 11.4], [-2.2, 6.35, 12.31], [0.0, 5.08, 14.22], [-2.2, 6.35, 15.15], [-2.2, 3.81, 16.84], [0.0, 5.08, 18.53], [-2.2, 6.35, 19.46], [0.0, 5.08, 21.37], [-2.2, 6.35, 22.31], [-2.2, 3.81, 24.0], [0.0, 5.08, 25.68], [-2.2, 6.35, 26.62], [0.0, 5.08, 28.53], [-2.21, 6.36, 29.39], [-2.28, 3.78, 30.98], [-0.17, 5.16, 32.27], [-1.72, 6.76, 33.85], [-0.94, 0.37, 53.13], [-2.07, 0.8, 52.23], [-3.42, 0.01, 51.9], [-2.04, 2.1, 51.26], [-0.76, 2.93, 50.71], [-2.95, 5.69, 50.19], [-4.51, 0.07, 49.48], [-12.35, 0.96, 48.97], [-0.34, 7.59, 48.49], [-2.01, 5.7, 47.73], [-0.8, 6.66, 47.25], [-2.89, 1.9, 46.76], [-1.25, 7.61, 46.01], [-2.45, 0.95, 45.53], [-3.66, 7.61, 45.05], [-2.01, 1.89, 44.29], [-0.8, 2.86, 43.81], [-2.89, 5.71, 43.33], [-4.54, 7.61, 42.58], [-12.35, 0.95, 42.09], [-0.36, 7.61, 41.61], [-2.01, 5.7, 40.86], [-0.8, 6.66, 40.38], [-2.85, 1.97, 39.84], [-1.24, 7.61, 39.14], [-2.38, 1.01, 38.63], [-3.63, 0.13, 38.11], [-1.82, 1.85, 37.37], [-0.87, 2.98, 36.73], [-2.99, 5.94, 36.23], [-4.74, 0.18, 35.72], [-12.18, 0.88, 35.29], [-13.18, 7.27, 35.1], [-4.24, 4.18, 53.13], [-5.37, 4.61, 52.23], [-6.72, 3.82, 51.9], [-5.34, 5.91, 51.26], [-4.06, 6.74, 50.71], [-6.25, 1.89, 50.19], [-7.81, 3.88, 49.48], [-2.45, 4.77, 48.97], [-3.64, 3.78, 48.49], [-5.3, 1.89, 47.73], [-4.1, 2.86, 47.25], [-6.19, 5.71, 46.76], [-4.54, 3.8, 46.01], [-5.75, 4.76, 45.53], [-6.96, 3.8, 45.05], [-5.3, 5.7, 44.29], [-4.1, 6.66, 43.81], [-6.19, 1.9, 43.33], [-7.84, 3.8, 42.58], [-2.45, 4.76, 42.09], [-3.66, 3.8, 41.61], [-5.3, 1.89, 40.86], [-4.1, 2.86, 40.38], [-6.24, 5.66, 39.87], [-4.61, 3.77, 39.13], [-5.76, 4.77, 38.61], [-6.98, 3.88, 37.99], [-5.25, 5.79, 37.47], [-4.17, 6.84, 36.9], [-6.6, 1.85, 36.27], [-8.4, 3.65, 35.73], [-3.16, 4.51, 35.43], [-4.27, 3.46, 35.79], [-7.54, 0.37, 53.13], [-8.67, 0.8, 52.23], [-10.02, 0.01, 51.9], [-8.64, 2.1, 51.26], [-7.36, 2.93, 50.71], [-9.55, 5.69, 50.19], [-11.1, 0.07, 49.48], [-5.75, 0.96, 48.97], [-6.94, 7.59, 48.49], [-8.6, 5.7, 47.73], [-7.4, 6.66, 47.25], [-9.49, 1.9, 46.76], [-7.84, 7.61, 46.01], [-9.05, 0.95, 45.53], [-10.26, 7.61, 45.05], [-8.6, 1.89, 44.29], [-7.4, 2.86, 43.81], [-9.49, 5.71, 43.33], [-11.14, 7.61, 42.58], [-5.75, 0.95, 42.09], [-6.96, 7.61, 41.61], [-8.6, 5.7, 40.86], [-7.4, 6.66, 40.38], [-9.41, 1.93, 40.08], [-7.72, 0.07, 39.17], [-9.02, 0.96, 38.86], [-10.2, 7.51, 38.6], [-8.79, 1.94, 37.61], [-7.65, 2.86, 36.94], [-9.38, 5.95, 36.55], [-10.97, 0.42, 36.25], [-6.3, 0.56, 35.34], [-7.17, 6.88, 35.44], [-10.84, 4.18, 53.13], [-11.96, 4.61, 52.23], [-0.12, 3.82, 51.9], [-11.94, 5.91, 51.26], [-10.65, 6.74, 50.71], [-12.84, 1.89, 50.19], [-1.21, 3.88, 49.48], [-9.05, 4.77, 48.97], [-10.24, 3.78, 48.49], [-11.9, 1.89, 47.73], [-10.7, 2.86, 47.25], [-12.79, 5.71, 46.76], [-11.14, 3.8, 46.01], [-12.35, 4.76, 45.53], [-0.36, 3.8, 45.05], [-11.9, 5.7, 44.29], [-10.7, 6.66, 43.81], [-12.79, 1.9, 43.33], [-1.25, 3.8, 42.58], [-9.05, 4.76, 42.09], [-10.26, 3.8, 41.61], [-11.9, 1.89, 40.86], [-10.7, 2.86, 40.38], [-12.83, 5.64, 39.89], [-11.17, 3.74, 39.11], [-12.34, 4.77, 38.62], [-0.32, 3.9, 37.93], [-11.82, 5.81, 37.51], [-10.6, 6.8, 37.21], [-12.88, 2.25, 35.86], [-1.64, 3.86, 35.58], [-9.44, 4.86, 35.33], [-10.95, 4.44, 35.06]], "largest_force_eV_per_A": 0.078}, "notes_on_the_results": {"warnings": ["The joined cell has rearranged, moving an atom of O in SiO₂ by 1.3 Å, and another search could end elsewhere.", "Alone, the slab of SiO₂ has rearranged, moving an atom of O by 2.7 Å. Its bare levels are that slab's, and the work is measured against it.", "The joined cell is the search's own, and wasn't started again from the lower bare film, so it may not be the lowest. A lower one would have a higher work, and could have another line-up and dipole.", "The comparison with measurements had each search's own bare slabs and joined cell, so it doesn't test a work that is found this way."], "why_null": "Values of valence_offset_eV, conduction_offset_eV, work_of_separation_J_per_m2, interface_dipole_eV, alignment, shortest_distance_across_A and bonding that aren't known to be sound are left out."}, "run_times": ["structure search with the learned potential PET-MAD and D3 (252 atoms): 735 s on 16 vCPUs (AMD EPYC).", "r²SCAN+rVV10 potentials and edges of a bulk crystal in our DFT code, 2 runs (5 to 6 atoms): 4 to 6 s each on 16 vCPUs (AMD EPYC).", "HSE06 band edges of a bulk crystal in our DFT code, 2 runs (5 to 6 atoms): 8 to 9 s each on 16 vCPUs (AMD EPYC).", "r²SCAN+rVV10 relaxation of a slab in our DFT code, 3 runs (120 to 252 atoms): 128 to 1,627 s each on 16 vCPUs (Intel Xeon).", "r²SCAN+rVV10 single point of a slab in our DFT code, 3 runs (120 to 252 atoms): 92 to 764 s each on 16 vCPUs (Intel Xeon).", "r²SCAN+rVV10 relaxation of the film that starts from the table's slab in our DFT code (132 atoms): 232 s on 16 vCPUs (Intel Xeon).", "r²SCAN+rVV10 single point of the film that starts from the table's slab in our DFT code (132 atoms): 93 s on 16 vCPUs (Intel Xeon).", "HSE06 band edges of CaCd₂As₂, at listed points and over the zone, in our DFT code (5 atoms): 16 s on 16 vCPUs (AMD EPYC).", "HSE06 band edges of SiO₂, at listed points and over the zone, in our DFT code (6 atoms): 9 s on 16 vCPUs (AMD EPYC)."]}